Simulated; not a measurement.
{"series": "Adsorption of HfCl4 on NHx-ended silicon nitride, beyond DFT", "what_changes": "its form and face", "about": "These values are gathered from the members' own records, and the series may have further members that aren't given here. A pair of members is compared in the methods that have both. The methods disagree on it if two put it in opposite orders, each by more than any stated margin, and it's otherwise too close to tell if one is within that margin. Signs are counted likewise. A percentage is null where the mean size is within the margin. Agreement between methods doesn't show that they're right.", "quantities": [{"quantity": "adsorption energy, in eV", "methods_and_checks": ["Plane-wave PAW DFT, with one adsorbate in a periodic slab's cell. A learned potential proposed the poses, r²SCAN+rVV10 relaxed the best, and the other functionals took its lowest structure, which they relaxed again on metals and left as it was elsewhere, so another form may be lower in them. Each value is for the lowest structure found in which the adsorbate stays whole, counted from the clean slab and the free adsorbate, and is negative for binding. A member that reacted in every start, or in effect in its lowest structure, is missing. Reactions weren't searched for and no barrier was calculated, so a member with no remark on a lower product may be only metastable too. Members can also differ in their cell, as each one's coverage shows, and unlike surfaces in their slab's thickness and in how fully they're ended. The methods beyond DFT are single points on r²SCAN+rVV10's structures. The RPA takes the whole slab and PBEsol's orbitals, and rSE adds renormalised single excitations. A CCSD(T)-corrected value is RPA+rSE's on the slab, or failing that r²SCAN+rVV10's, plus CCSD(T)'s difference from it on a capped cluster."], "members": [{"member": "β-Si₃N₄(0001) with 6.0 NH₂ and 6.0 NH per nm²", "note": "0.7 per nm²; Hf bonded to the surface's N at 1.99 Å, hydrogen-bonded, with 1 N–H bond of the slab opened; in r²SCAN+rVV10 its class is unchecked against measurements; in RPA+rSE its class is unchecked against measurements", "RPA+rSE": -1.5, "RPA": -1.33, "r²SCAN+rVV10": -1.58, "rev-vdW-DF2": -1.38, "RPBE-D3": -1.43, "HSE06-D3": -1.84, "ωB97M-V": -1.6}, {"member": "β-Si₃N₄(10-10) with 4.5 NH₂ and 4.5 NH per nm²", "note": "0.8 per nm²; Hf bonded to the surface's N at 2.30 Å, hydrogen-bonded; in r²SCAN+rVV10 its class is unchecked against measurements; in CCSD(T) its class is unchecked against measurements", "CCSD(T)-corrected": -2.15, "RPA+rSE": -2.12, "RPA": -1.99, "r²SCAN+rVV10": -2.13, "rev-vdW-DF2": -1.86, "RPBE-D3": -1.84, "HSE06-D3": -2.34, "ωB97M-V": -2.27}, {"member": "amorphous Si₃N₄ with 4.3 NH₂ and 4.3 NH per nm²", "note": "0.9 per nm²; Hf bonded to the surface's N at 2.32 Å, hydrogen-bonded; counted from a metastable form of the clean slab; in r²SCAN+rVV10 its class is unchecked against measurements; in CCSD(T) its class is unchecked against measurements", "CCSD(T)-corrected": -2.04, "RPA+rSE": -2.16, "RPA": -1.86, "r²SCAN+rVV10": -2.07, "rev-vdW-DF2": -1.84, "RPBE-D3": -1.83, "HSE06-D3": -2.35, "ωB97M-V": -2.29}], "agreement": {"margin": 0.05, "all methods": {"on_each_member's_sign": {"agree": 3, "disagree": 0}, "on_each_pair's_order": {"agree": 2, "disagree": 0, "too_close_to_tell": 1}}, "RPA against RPA+rSE": {"on_each_member's_sign": {"agree": 3, "disagree": 0}, "on_each_pair's_order": {"agree": 2, "disagree": 0, "too_close_to_tell": 1}, "mean_difference": 0.2, "mean_absolute_difference_as_percent_of_the_mean_size": 10.4, "mean_absolute_difference_in_changes_between_members_as_percent_of_their_mean_size": 25.8}, "r²SCAN+rVV10 against RPA+rSE": {"on_each_member's_sign": {"agree": 3, "disagree": 0}, "on_each_pair's_order": {"agree": 2, "disagree": 0, "too_close_to_tell": 1}, "mean_difference": 0.0, "mean_absolute_difference_as_percent_of_the_mean_size": 3.1, "mean_absolute_difference_in_changes_between_members_as_percent_of_their_mean_size": 25.8}, "rev-vdW-DF2 against RPA+rSE": {"on_each_member's_sign": {"agree": 3, "disagree": 0}, "on_each_pair's_order": {"agree": 2, "disagree": 0, "too_close_to_tell": 1}, "mean_difference": 0.233, "mean_absolute_difference_as_percent_of_the_mean_size": 12.1, "mean_absolute_difference_in_changes_between_members_as_percent_of_their_mean_size": 30.3}, "RPBE-D3 against RPA+rSE": {"on_each_member's_sign": {"agree": 3, "disagree": 0}, "on_each_pair's_order": {"agree": 2, "disagree": 0, "too_close_to_tell": 1}, "mean_difference": 0.227, "mean_absolute_difference_as_percent_of_the_mean_size": 11.8, "mean_absolute_difference_in_changes_between_members_as_percent_of_their_mean_size": 39.4}, "HSE06-D3 against RPA+rSE": {"on_each_member's_sign": {"agree": 3, "disagree": 0}, "on_each_pair's_order": {"agree": 2, "disagree": 0, "too_close_to_tell": 1}, "mean_difference": -0.25, "mean_absolute_difference_as_percent_of_the_mean_size": 13.0, "mean_absolute_difference_in_changes_between_members_as_percent_of_their_mean_size": 22.7}, "ωB97M-V against RPA+rSE": {"on_each_member's_sign": {"agree": 3, "disagree": 0}, "on_each_pair's_order": {"agree": 2, "disagree": 0, "too_close_to_tell": 1}, "mean_difference": -0.127, "mean_absolute_difference_as_percent_of_the_mean_size": 6.6, "mean_absolute_difference_in_changes_between_members_as_percent_of_their_mean_size": 7.6}, "CCSD(T)-corrected against RPA+rSE": {"on_each_member's_sign": {"agree": 2, "disagree": 0}, "on_each_pair's_order": {"agree": 0, "disagree": 0, "too_close_to_tell": 1}, "mean_difference": 0.045, "mean_absolute_difference_as_percent_of_the_mean_size": 3.5, "mean_absolute_difference_in_changes_between_members_as_percent_of_their_mean_size": null}}}]}